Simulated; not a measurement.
{"formula": "LaCu2GeP", "space_group": "P4/nmm", "property": "Bader charges", "method": {"name": "r²SCAN, with Bader's analysis of the density", "program": "our DFT code", "known_error": "In our tests on over 100 crystals, our DFT code's and VASP's mean charges of an element differed by 0.01 e in the median, and by about 0.3 e at most, in perchlorates, where our DFT code's match a calculation with all the electrons."}, "notes": ["Sites are numbered by element in the order of the structure's list, and are given only where an element's atoms differ by 0.05 e or more.", "A Bader charge is not an oxidation state: in a salt it's usually smaller, and in an alloy it also counts how the atoms share the space.", "Our own script averages the atoms' charges, and gives any maximum of the density on a bond between two like atoms of a non-metal or metalloid to those atoms.", "Electrons between the atoms, as in an electride, count as an atom's unless the density has a maximum there."], "structure": {"origin_choice": 2, "cell": {"a": 4.164, "c": 9.934}, "sites": [["La", "2c", 0.25, 0.25, 0.2425], ["Cu", "2a", 0.75, 0.25, 0], ["Cu", "2c", 0.25, 0.25, 0.6364], ["Ge", "2b", 0.75, 0.25, 0.5], ["P", "2c", 0.25, 0.25, 0.8703]], "relaxed_in": "r²SCAN", "starting_structure": "a guess, made by putting other elements into another crystal's structure, and relaxing or resizing it with learned potentials"}, "values": {"mean_charges_e": {"La": 1.58, "Cu": -0.03, "Ge": -0.41, "P": -1.11}, "charges_of_unlike_sites_e": {"Cu1": 0.15, "Cu2": -0.21}, "mean_basin_volumes_Å3": {"La": 20.6, "Cu": 13.3, "Ge": 18.7, "P": 20.1}}, "ground_state": {"method": "r²SCAN", "program": "our DFT code", "energy_above_hull_meV_per_atom": 0, "magnetic_order": "none"}, "run_times": {"this_property": ["Our DFT code, r²SCAN single point with Bader charges (10 atoms, 576 k-points): 36 s on 4 vCPUs (AMD EPYC)."]}}